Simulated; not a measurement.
{"formula": "CsGdCl4", "space_group": "P-1", "property": "magnetic ground state among collinear orders", "method": {"name": "r²SCAN+rVV10", "program": "dft", "known_error": "On compounds whose moments are Gd's in our tests, it told rightly whether a magnet has a net moment or is an antiferromagnet in 74 of 88, and gave a net moment to 14 of the 68 antiferromagnets. Its competing phases and elements may have used any of our builds. Put on one zero, their energies agreed within 0.13 meV per atom in nine of ten, but about one magnetic run in fifty ended in another state."}, "notes": ["The moments are spins alone, and a site's is that within a sphere whose radius is about 0.4 of its atom's shortest bond.", "The gap of a halide in r²SCAN+rVV10 is typically 25 to 35% too narrow, by our tests."], "caution": "Some of these results are doubtful; see the notes after them.", "values": {"magnetic_order": "antiferromagnetic", "kind_of_order_is_decided_in_this_method": false, "net_moment_μB_per_formula_unit": 0.0, "site_moments_μB": {"Gd": [6.95, -6.95]}, "list_of_orders": [{"order": "the ground state's order (spins opposed in all of the Gd–Gd pairs at 4.20 Å, none at 4.42 Å, none at 4.49 Å and all at 8.25 Å)", "energy_meV_per_magnetic_atom": -0.3}, {"order": "spins opposed in all of the Gd–Gd pairs at 4.20 Å, none at 4.42 Å, none at 4.49 Å and none at 8.25 Å", "energy_meV_per_magnetic_atom": -0.3}, {"order": "spins opposed in all of the Gd–Gd pairs at 4.20 Å, all at 4.42 Å, none at 4.49 Å and all at 8.25 Å", "energy_meV_per_magnetic_atom": -0.3}, {"order": "spins opposed in all of the Gd–Gd pairs at 4.20 Å, all at 4.42 Å, none at 4.49 Å and none at 8.25 Å", "energy_meV_per_magnetic_atom": -0.3}, {"order": "parallel spins", "energy_meV_per_magnetic_atom": 0}]}, "structure": {"cell": {"a": 6.461, "b": 6.852, "c": 8.365, "alpha": 90.01, "beta": 96.25, "gamma": 100.91}, "sites": [["Cs", "2i", 0.2433, 0.2786, 0.047], ["Gd", "2i", 0.1903, 0.7977, 0.4464], ["Cl", "2i", 0.0967, -0.0035, 0.7044], ["Cl", "2i", 0.1206, 0.512, 0.6825], ["Cl", "2i", 0.3062, 0.7791, 0.1504], ["Cl", "2i", 0.4124, 0.2048, 0.4322]], "relaxed_in": "r²SCAN+rVV10", "starting_structure": "a guess, made by putting other elements into another crystal's structure, and relaxing or resizing it with learned potentials"}, "ground_state": {"method": "r²SCAN+rVV10", "program": "dft", "energy_above_hull_meV_per_atom": 13}, "notes_on_the_results": {"notes": ["By their coarse meshes of k-points, the list's energies can be several meV off.", "The lowest orders that were compared lie within 1 meV per magnetic atom of each other, so in this method the crystal would order only below about 10 K, if at all, unless other pairs of spins couple more strongly.", "Learned potentials relaxed some other structures of this formula and put them higher, and DFT didn't calculate them, so one may still be lower.", "The magnetic order is undecided, since the lowest states are too close to rank with confidence. One of them has a net moment of 7.0 μB per formula unit, and the values are for another. Spins are opposed in all of the Gd–Gd pairs at 4.20 Å and in none at 4.42 Å. The spins form alternating (−1 1 2) layers, 3.3 Å apart.", "This is the lowest state found from 21 collinear starts. The list's distances and energies, per Gd, are from rougher runs with fewer k-points, on the structure relaxed from parallel spins. With the full k-points, and relaxed only where that promised a gain, this state lies 0.3 meV per Gd below parallel spins. Relaxing this order promised next to no gain, so its structure is the one to which the parallel start relaxed. In the rougher runs, an opposed order at −0.1 meV per Gd has a gap in r²SCAN+rVV10 that is 0.05 eV wider than parallel spins'. The list leaves out further states, from −0.1 up."]}}